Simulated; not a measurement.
{"formula": "La3Y", "space_group": "P-6m2", "property": "Bader charges", "method": {"name": "r²SCAN, with Bader's analysis of the density", "program": "our DFT code", "known_error": "In our tests on over 100 crystals, our DFT code's and VASP's mean charges of an element differed by 0.01 e in the median, and by about 0.3 e at most, in perchlorates, where our DFT code's match a calculation with all the electrons."}, "notes": ["Sites are numbered by element in the order of the structure's list, and are given only where an element's atoms differ by 0.05 e or more.", "A Bader charge is not an oxidation state: in a salt it's usually smaller, and in an alloy it also counts how the atoms share the space.", "Our own script averages the atoms' charges, and gives any maximum of the density on a bond between two like atoms of a non-metal or metalloid to those atoms.", "The remaining notes are on the crystal's structure and ground state.", "r²SCAN can give a metal moments that are too large, or that the real one lacks, and can choose the wrong order."], "caution": "Some of these results are doubtful; see the notes after them.", "structure": {"cell": {"a": 3.756, "c": 12.031}, "sites": [["La", "1a", 0, 0, 0], ["La", "2h", "1/3", "2/3", 0.2526], ["Y", "1f", "2/3", "1/3", 0.5]], "relaxed_in": "r²SCAN", "starting_structure": "a guess, made by putting other elements into another crystal's structure, and relaxing or resizing it with learned potentials"}, "values": {"mean_charges_e": null}, "ground_state": {"method": "r²SCAN", "program": "our DFT code", "energy_above_hull_meV_per_atom": 0, "magnetic_order": "antiferromagnetic"}, "notes_on_the_results": {"notes": ["A run for this analysis departs from the ground state's: a moment differs by 0.25 μB. So one of the two isn't converged, or they are in different states. For that reason its figures, which follow, don't count as the crystal's values.", "Bader charges, in e, as each element's mean: La −0.02.", "The density has maxima away from the nuclei, whose 0.15 electrons per formula unit belong to no atom.", "Some are so faint that a small change of the density could remove them. Y has +0.20 e with them and about +0.05 without, so its charge is not settled.", "Where an element's atoms differ, their charges by site are: La1 −0.10 and La2 +0.02.", "The atoms' regions have mean volumes, in Å³, of: La 37.5 and Y 33.0."]}, "run_times": {"this_property": ["Our DFT code, r²SCAN single point with Bader charges, 2 runs (8 atoms, 972 k-points, spin-polarised): 3.1 to 7.8 min each on 16 vCPUs (AMD EPYC)."]}}